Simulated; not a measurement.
{"formula": "Ra2BrCl3", "space_group": "P-4m2", "property": "effective masses", "method": {"name": "r²SCAN+rVV10 without spin–orbit coupling or phonons, as the bare bands' conductivity masses, averaged over each edge's carriers at 300 K", "program": "The DFT code and BoltzTraP2 26.3.1", "known_error": "In our tests against HSE06 with spin–orbit coupling, r²SCAN's mean masses were 8% off for the electrons of 12 semiconductors and 13% off for the holes of nine, which were mostly too light."}, "notes": ["A carrier's mass is the harmonic mean over directions.", "The distance to the next band is the least at one k-point, among the states within 0.1 eV of the edge.", "Spin–orbit coupling on its heavy atoms can change the masses markedly.", "Spin–orbit coupling splits a degenerate valence top, and can make the holes' density-of-states mass lighter.", "The remaining notes are on the crystal's structure and ground state.", "Nearly all the compounds of Ra from which the hull is built are copies of like elements' compounds, so a missing competing phase is likelier than usual.", "The gap of a halide in r²SCAN+rVV10 is typically 25 to 35% too narrow, by our tests.", "With spin–orbit coupling a gap in r²SCAN+rVV10 is usually too narrow, so it needn't be nearer the real one than the gap without."], "structure": {"cell": {"a": 5.355, "c": 7.575}, "sites": [["Ra", "2g", 0, 0.5, 0.2572], ["Br", "1a", 0, 0, 0], ["Cl", "1b", 0.5, 0.5, 0], ["Cl", "1c", 0.5, 0.5, 0.5], ["Cl", "1d", 0, 0, 0.5]], "relaxed_in": "r²SCAN+rVV10", "starting_structure": "a guess, made by putting other elements into another crystal's structure, with its cell estimated from like compounds, by learned potentials and a fit to DFT's volumes"}, "values": {"electron_mass_mₑ": 0.37, "electron_density_of_states_mass_mₑ": 0.36, "effective_density_of_conduction_states_at_300_K_per_cm3": 5.5e+18, "conduction_bottom_at": "Γ", "distance_to_the_next_conduction_band_eV": 0.49, "hole_mass_mₑ": 2.0, "hole_masses_by_direction_mₑ": {"in the ab plane": 1.4, "along c": 21}, "hole_density_of_states_mass_mₑ": 13, "effective_density_of_valence_states_at_300_K_per_cm3": 1.2e+21, "valence_top_at": "M", "distance_to_the_next_valence_band_eV": 0.0}, "ground_state": {"method": "r²SCAN+rVV10", "program": "dft", "energy_above_hull_meV_per_atom": 45, "magnetic_order": "none"}, "notes_on_the_results": {"notes": ["Two bands meet at the valence top, to within 5 meV."]}, "run_times": {"this_property": ["r²SCAN+rVV10 single point with band energies, 2 runs (6 atoms, 36 k-points): 14 s (bands at 1 k-point) and 15 s (bands at 39 k-points) on 4 vCPUs (Intel Xeon).", "r²SCAN+rVV10 single point with band energies, 5 runs (6 atoms, 36 k-points): from 30 s (bands at 250 k-points) to 48 s (bands at 320 k-points) on 16 vCPUs (Intel Xeon), summing to 3.2 min.", "BoltzTraP2, band interpolation and Boltzmann transport (6 atoms, 5 bands, 712 irreducible k-points): 21 s on 4 vCPUs (AMD EPYC).", "Together these used 55 vCPU-minutes."]}}